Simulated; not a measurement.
{"formula": "Mg13In16", "space_group": "I-43m", "property": "plasma frequency and Fermi velocity", "method": {"name": "r²SCAN", "program": "The DFT code and BoltzTraP2 26.3.1", "known_error": "In our tests on 28 metals, its plasma frequencies missed the measured ones by 13% in the median and were mostly too high, most of all in the magnets Fe and FeSn, at 1.7 and 2.6 times the measured."}, "notes": ["BoltzTraP2 interpolated the bands from 1540 irreducible k-points. The sums over the Fermi surface are at 300 K, without spin–orbit coupling. The plasma frequency is Drude's, unscreened. All electrons are taken to have one mean free path λ, which isn't calculated. Correlations that make electrons heavier are left out."], "structure": {"cell": {"a": 11.129}, "sites": [["Mg", "2a", 0, 0, 0], ["Mg", "24g", 0.1402, 0.1402, 0.4487], ["In", "8c", 0.168, 0.168, 0.168], ["In", "24g", 0.0955, 0.0955, 0.709]], "relaxed_in": "r²SCAN", "starting_structure": "a guess, made by putting other elements into another crystal's structure, and relaxing or resizing it with learned potentials"}, "values": {"plasma_frequency_eV": 3.93, "rms_fermi_velocity_1e5_m_per_s": 6.38, "resistivity_times_mean_free_path_1e-16_ohm_m2": 22.1}, "ground_state": {"method": "r²SCAN", "program": "dft", "energy_above_hull_meV_per_atom": 53, "magnetic_order": "none"}, "notes_on_the_results": {"notes": ["On their own k-mesh, these sums have 0.34 states per eV and atom at the Fermi level."]}, "run_times": {"this_property": ["r²SCAN single point with band energies, 14 runs (29 atoms, 4×4×4 k-mesh): from 10 s (bands at 20 k-points) to 5.0 min (bands at 560 k-points) on 16 vCPUs, summing to 31 min.", "BoltzTraP2, band interpolation and Boltzmann transport, 7 runs (29 atoms): from 5 s (9 bands, 20 irreducible k-points) to 46 s (10 bands, 1,540 irreducible k-points) on 4 vCPUs (Intel Xeon), summing to 99 s.", "Together these used 8.3 vCPU-hours."]}}